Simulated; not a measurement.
{"series": "Bi clusters on hydroxylated α-Al₂O₃(0001), with 15.3 bridging OH per nm²", "what_changes": "the number of atoms", "about": "These values are gathered from the members' own records, and the series may have further members that aren't given here. A pair of members is compared in the methods that have both. The methods disagree on it if two put it in opposite orders, each by more than any stated margin, and it's otherwise too close to tell if one is within that margin. Signs are counted likewise. A percentage is null where the mean size is within the margin. Agreement between methods doesn't show that they're right.", "quantities": [{"quantity": "binding of the last atom, against a lone adatom, in eV", "methods_and_checks": ["Slab DFT in our DFT code, on the lowest flat and heaped clusters that a search with learned potentials and DFT found. Each semilocal method relaxed those, and any hybrid's or VASP's values are single points. A positive binding is a gain. One that breaks or much stretches a bond of the slab counts as reacted, and is used only where no other was found, or where most clusters react. A cluster is heaped if an atom sits on top of others, or stands over 1.2 Å above one and clearly further from the slab, so an upright one counts. Any other is called flat, and can be tilted, puckered or even three-dimensional. Either may be a saddle. This method missed our own marks against measurements. In r²SCAN+rVV10, dimers' binding on metals had a median error of 47% (0.09 eV; always guessing the measured median gives 34%), too strong in 6 of 14, with the right sign in 10 of 11 changes over 0.1 eV. Lone atoms' binding, nearly all on metals, had a median error of 26% (0.53 eV; always guessing the measured median gives 15%), too strong in 21 of 26, with the right sign in 48 of 62 changes over 0.1 eV. Whether the flat cluster of six is the lower gave the observed wetting in 50 of 59 pairs, and wrongly said 'wets' in 9 and 'does not wet' in 0, while guessing that metals alone are wetted gets 50. No nitride, silica or passivated face was among these. The search can miss a form's lowest cluster, and the slab, its mesh or a sheet's cell can be too small. A search of twice the effort from another seed, on 25 random pairs whose surface mostly stays intact, ended over 0.1 eV lower for 8 of 129 structures and as much higher for 1 (by at most 1.2 eV, or 11% of that one's binding against free atoms). It found 6 forms that the first hadn't, and missed 3. With a denser mesh (and a metal one layer thicker) or a wider sheet, the binding per atom of 12 clusters of four against free atoms moved by at most 0.09 eV (2%). Heaped less flat moved by at most 0.11 eV (10% of its mean size), but for one case whose new search missed the lowest heap, by 2.0 eV."], "members": [{"member": "2 atoms", "note": "Its flat form's atoms differ in height by 1.0 Å, so that form isn't a level layer.", "r²SCAN+rVV10": 2.28, "PBEsol": 2.58, "rev-vdW-DF2": 2.48, "HSE06+D3(BJ)": 2.22}, {"member": "3 atoms", "note": "Its flat form's atoms differ in height by 1.1 Å, so that form isn't a level layer.", "r²SCAN+rVV10": 2.2, "PBEsol": 2.29, "rev-vdW-DF2": 2.07}, {"member": "4 atoms", "note": "Its flat form's atoms differ in height by 0.8 Å, so that form isn't a level layer.", "r²SCAN+rVV10": 2.97, "PBEsol": 3.28, "rev-vdW-DF2": 3.02}, {"member": "5 atoms", "note": "Its flat form's atoms differ in height by 0.8 Å, so that form isn't a level layer.", "r²SCAN+rVV10": 1.15, "PBEsol": 1.28, "rev-vdW-DF2": 1.12}, {"member": "6 atoms", "note": "Its flat form's atoms differ in height by 1.1 Å, so that form isn't a level layer.", "r²SCAN+rVV10": 2.24, "PBEsol": 2.54, "rev-vdW-DF2": 2.34}], "agreement": {"margin": 0.05, "all methods": {"on_each_member's_sign": {"agree": 5, "disagree": 0}, "on_each_pair's_order": {"agree": 8, "disagree": 0, "too_close_to_tell": 2}}, "PBEsol against r²SCAN+rVV10": {"on_each_member's_sign": {"agree": 5, "disagree": 0}, "on_each_pair's_order": {"agree": 8, "disagree": 0, "too_close_to_tell": 2}, "mean_difference": 0.226, "mean_absolute_difference_as_percent_of_the_mean_size": 10.4, "mean_absolute_difference_in_changes_between_members_as_percent_of_their_mean_size": 16.4}, "rev-vdW-DF2 against r²SCAN+rVV10": {"on_each_member's_sign": {"agree": 5, "disagree": 0}, "on_each_pair's_order": {"agree": 8, "disagree": 0, "too_close_to_tell": 2}, "mean_difference": 0.038, "mean_absolute_difference_as_percent_of_the_mean_size": 4.7, "mean_absolute_difference_in_changes_between_members_as_percent_of_their_mean_size": 21.2}}}, {"quantity": "heaped less flat, for the whole cluster (positive if flat is lower), in eV", "methods_and_checks": ["Slab DFT in our DFT code, on the lowest flat and heaped clusters that a search with learned potentials and DFT found. Each semilocal method relaxed those, and any hybrid's or VASP's values are single points. A positive binding is a gain. One that breaks or much stretches a bond of the slab counts as reacted, and is used only where no other was found, or where most clusters react. A cluster is heaped if an atom sits on top of others, or stands over 1.2 Å above one and clearly further from the slab, so an upright one counts. Any other is called flat, and can be tilted, puckered or even three-dimensional. Either may be a saddle. This method missed our own marks against measurements. In r²SCAN+rVV10, dimers' binding on metals had a median error of 47% (0.09 eV; always guessing the measured median gives 34%), too strong in 6 of 14, with the right sign in 10 of 11 changes over 0.1 eV. Lone atoms' binding, nearly all on metals, had a median error of 26% (0.53 eV; always guessing the measured median gives 15%), too strong in 21 of 26, with the right sign in 48 of 62 changes over 0.1 eV. Whether the flat cluster of six is the lower gave the observed wetting in 50 of 59 pairs, and wrongly said 'wets' in 9 and 'does not wet' in 0, while guessing that metals alone are wetted gets 50. No nitride, silica or passivated face was among these. The search can miss a form's lowest cluster, and the slab, its mesh or a sheet's cell can be too small. A search of twice the effort from another seed, on 25 random pairs whose surface mostly stays intact, ended over 0.1 eV lower for 8 of 129 structures and as much higher for 1 (by at most 1.2 eV, or 11% of that one's binding against free atoms). It found 6 forms that the first hadn't, and missed 3. With a denser mesh (and a metal one layer thicker) or a wider sheet, the binding per atom of 12 clusters of four against free atoms moved by at most 0.09 eV (2%). Heaped less flat moved by at most 0.11 eV (10% of its mean size), but for one case whose new search missed the lowest heap, by 2.0 eV."], "members": [{"member": "3 atoms", "note": "Its flat form's atoms differ in height by 1.1 Å, so that form isn't a level layer.", "r²SCAN+rVV10": 0.43, "PBEsol": 0.45, "rev-vdW-DF2": 0.43}, {"member": "4 atoms", "note": "Its flat form's atoms differ in height by 0.8 Å, so that form isn't a level layer.", "r²SCAN+rVV10": -1.5, "PBEsol": -1.82, "rev-vdW-DF2": -1.62, "HSE06+D3(BJ)": -1.55}, {"member": "5 atoms", "note": "Its flat form's atoms differ in height by 0.8 Å, so that form isn't a level layer.", "r²SCAN+rVV10": -0.86, "rev-vdW-DF2": -0.77}, {"member": "6 atoms", "note": "Its flat form's atoms differ in height by 1.1 Å, so that form isn't a level layer.", "r²SCAN+rVV10": -1.58, "PBEsol": -1.69, "rev-vdW-DF2": -1.42, "HSE06+D3(BJ)": -1.6}], "agreement": {"margin": 0.05, "all methods": {"on_each_member's_sign": {"agree": 4, "disagree": 0}, "on_each_pair's_order": {"agree": 5, "disagree": 1}}, "rev-vdW-DF2 against r²SCAN+rVV10": {"on_each_member's_sign": {"agree": 4, "disagree": 0}, "on_each_pair's_order": {"agree": 5, "disagree": 1}, "mean_difference": 0.0325, "mean_absolute_difference_as_percent_of_the_mean_size": 8.5, "mean_absolute_difference_in_changes_between_members_as_percent_of_their_mean_size": 13.9}, "PBEsol against r²SCAN+rVV10": {"on_each_member's_sign": {"agree": 3, "disagree": 0}, "on_each_pair's_order": {"agree": 2, "disagree": 1}, "mean_difference": -0.137, "mean_absolute_difference_as_percent_of_the_mean_size": 12.8, "mean_absolute_difference_in_changes_between_members_as_percent_of_their_mean_size": 16.9}, "HSE06+D3(BJ) against r²SCAN+rVV10": {"on_each_member's_sign": {"agree": 2, "disagree": 0}, "on_each_pair's_order": {"agree": 0, "disagree": 0, "too_close_to_tell": 1}, "mean_difference": -0.035, "mean_absolute_difference_as_percent_of_the_mean_size": 2.3, "mean_absolute_difference_in_changes_between_members_as_percent_of_their_mean_size": 37.5}}}]}